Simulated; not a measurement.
{"series": "Single impacts of an atom at 5 eV on a monolayer of MoS₂, along the normal, aimed at point 1 of an evenly scattered sequence", "what_changes": "the projectile", "about": "These values are gathered from the members' own records, and the series may have further members that aren't given here. A pair of members is compared in the methods that have both. The methods disagree on it if two put it in opposite orders, each by more than any stated margin, and it's otherwise too close to tell if one is within that margin. Signs are counted likewise. A percentage is null where the mean size is within the margin. Agreement between methods doesn't show that they're right.", "quantities": [{"quantity": "the share of its energy that the projectile takes away, in %", "methods_and_checks": ["Each value is from one trajectory of a neutral atom into a slab at rest, by Born–Oppenheimer dynamics in VASP in the functional that is named. It hasn't been checked against measurements. The periodic cells are small, which can change what leaves and the damage. Such cells were tested against much larger ones with Ar, on a learned potential. Where either cell lost an atom off its top, both lost as many in about 70%. The counts of broken bonds differed by 28% of their mean. Bonds are judged by distance."], "members": [{"member": "H", "note": "In r²SCAN: The H goes right through the slab, and keeps 4.83 eV (96.6% of its energy). Nothing else leaves within 95 fs. No bond is left broken or new. Its own record lists a doubt.", "r²SCAN": 96.6}, {"member": "O", "note": "In r²SCAN: The O stays, and once relaxed lies 0.6 Å beneath the host's top, bonded to 3 Mo (2.05 to 2.06 Å). Nothing leaves within 292 fs. Once relaxed, atoms of the slab that have moved by over 1 Å: 1 S (it began level with the host's top). The furthest move is 3.61 Å. Bonds between its remaining atoms that are broken: 3 Mo–S. New ones: 1 S–S (1.93 Å).", "r²SCAN": 0.0}, {"member": "F", "note": "In r²SCAN: The F stays, and once relaxed lies 1.8 Å above the host's top, bonded to 1 S (1.87 Å). Nothing leaves within 702 fs. Once relaxed, the slab's remaining atoms are within 0.1 Å of their places, and no bond between them is broken or new. Its own record lists a doubt.", "r²SCAN": 0.0}, {"member": "Cl", "note": "In r²SCAN: The Cl is reflected, and keeps 1.50 eV (30.1% of its energy). Nothing else leaves within 212 fs. No bond is left broken or new.", "r²SCAN": 30.1}]}, {"quantity": "the projectile's greatest depth beneath the host's highest atom, in Å", "methods_and_checks": ["Each value is from one trajectory of a neutral atom into a slab at rest, by Born–Oppenheimer dynamics in VASP in the functional that is named. It hasn't been checked against measurements."], "members": [{"member": "H", "note": "It goes right through the slab. Its own record lists a doubt."}, {"member": "O", "r²SCAN": 0.78}, {"member": "F", "note": "Its own record lists a doubt.", "r²SCAN": -0.31}, {"member": "Cl", "r²SCAN": -1.01}]}, {"quantity": "the greatest kinetic energy of any of the slab's atoms, in eV", "methods_and_checks": ["Each value is from one trajectory of a neutral atom into a slab at rest, by Born–Oppenheimer dynamics in VASP in the functional that is named. It hasn't been checked against measurements."], "members": [{"member": "H", "note": "Its own record lists a doubt.", "r²SCAN": 0.03}, {"member": "O", "r²SCAN": 2.19}, {"member": "F", "note": "Its own record lists a doubt.", "r²SCAN": 1.18}, {"member": "Cl", "r²SCAN": 0.87}]}, {"quantity": "the potential energy at the step with the greatest force on the projectile, in eV", "methods_and_checks": ["Single points in VASP on structures from one r²SCAN trajectory for each member, counted from the slab at rest and the projectile far away. All the methods share those structures, and what an impact leaves is partly chance, so their agreement doesn't make a jump between members a trend. No such energy has been checked against a measurement."], "members": [{"member": "H", "note": "Its own record lists a doubt.", "r²SCAN": 0.43, "r²SCAN+rVV10": 0.39, "PBEsol": 0.17, "RPBE": 0.63, "HSE06": 0.51}, {"member": "O", "r²SCAN": 3.2, "r²SCAN+rVV10": 3.09, "PBEsol": 2.16, "RPBE": 3.5, "HSE06": 3.48}, {"member": "F", "note": "Its own record lists a doubt.", "r²SCAN": 2.97, "r²SCAN+rVV10": 2.87, "PBEsol": 2.23, "RPBE": 3.44, "HSE06": 3.05}, {"member": "Cl", "r²SCAN": 3.71, "r²SCAN+rVV10": 3.53, "PBEsol": 2.89, "RPBE": 4.16}], "agreement": {"margin": 0.2, "all methods": {"on_each_member's_sign": {"agree": 3, "disagree": 0, "too_close_to_tell": 1}, "on_each_pair's_order": {"agree": 5, "disagree": 0, "too_close_to_tell": 1}}, "r²SCAN+rVV10 against r²SCAN": {"on_each_member's_sign": {"agree": 4, "disagree": 0}, "on_each_pair's_order": {"agree": 6, "disagree": 0}, "mean_difference": -0.108, "mean_absolute_difference_as_percent_of_the_mean_size": 4.2, "mean_absolute_difference_in_changes_between_members_as_percent_of_their_mean_size": 4.3}, "PBEsol against r²SCAN": {"on_each_member's_sign": {"agree": 3, "disagree": 0, "too_close_to_tell": 1}, "on_each_pair's_order": {"agree": 5, "disagree": 0, "too_close_to_tell": 1}, "mean_difference": -0.715, "mean_absolute_difference_as_percent_of_the_mean_size": 27.7, "mean_absolute_difference_in_changes_between_members_as_percent_of_their_mean_size": 24.0}, "RPBE against r²SCAN": {"on_each_member's_sign": {"agree": 4, "disagree": 0}, "on_each_pair's_order": {"agree": 5, "disagree": 0, "too_close_to_tell": 1}, "mean_difference": 0.355, "mean_absolute_difference_as_percent_of_the_mean_size": 13.8, "mean_absolute_difference_in_changes_between_members_as_percent_of_their_mean_size": 9.5}, "HSE06 against r²SCAN": {"on_each_member's_sign": {"agree": 3, "disagree": 0}, "on_each_pair's_order": {"agree": 3, "disagree": 0}, "mean_difference": 0.147, "mean_absolute_difference_as_percent_of_the_mean_size": 6.7, "mean_absolute_difference_in_changes_between_members_as_percent_of_their_mean_size": 7.2}}}, {"quantity": "the lasting energy of the relaxed slab and of all that left it, in eV", "methods_and_checks": ["Single points in VASP on structures from one r²SCAN trajectory for each member, counted from the slab at rest and the projectile far away. All the methods share those structures, and what an impact leaves is partly chance, so their agreement doesn't make a jump between members a trend. No such energy has been checked against a measurement. The periodic cells are small, which can change what leaves and the damage. Such cells were tested against much larger ones with Ar, on a learned potential. Where either cell lost an atom off its top, both lost as many in about 70%. The counts of broken bonds differed by 28% of their mean. Bonds are judged by distance."], "members": [{"member": "H", "note": "No bond is left broken or new. Its own record lists a doubt."}, {"member": "O", "note": "One k-point couples the damage to its periodic images, so each method's value includes +0.00 eV, by which a shifted 2×2 mesh changes r²SCAN's on the same structures.", "r²SCAN": -3.02, "r²SCAN+rVV10": -3.08, "PBEsol": -3.44, "RPBE": -2.9}, {"member": "F", "note": "One k-point couples the damage to its periodic images, so each method's value includes +0.00 eV, by which a shifted 2×2 mesh changes r²SCAN's on the same structures. Its own record lists a doubt.", "r²SCAN": -1.3, "r²SCAN+rVV10": -1.37, "PBEsol": -1.89, "RPBE": -1.33}, {"member": "Cl", "note": "No bond is left broken or new."}], "agreement": {"margin": 0.3, "all methods": {"on_each_member's_sign": {"agree": 2, "disagree": 0}, "on_each_pair's_order": {"agree": 1, "disagree": 0}}, "r²SCAN+rVV10 against r²SCAN": {"on_each_member's_sign": {"agree": 2, "disagree": 0}, "on_each_pair's_order": {"agree": 1, "disagree": 0}, "mean_difference": -0.065, "mean_absolute_difference_as_percent_of_the_mean_size": 3.0, "mean_absolute_difference_in_changes_between_members_as_percent_of_their_mean_size": 0.6}, "PBEsol against r²SCAN": {"on_each_member's_sign": {"agree": 2, "disagree": 0}, "on_each_pair's_order": {"agree": 1, "disagree": 0}, "mean_difference": -0.505, "mean_absolute_difference_as_percent_of_the_mean_size": 23.4, "mean_absolute_difference_in_changes_between_members_as_percent_of_their_mean_size": 9.9}, "RPBE against r²SCAN": {"on_each_member's_sign": {"agree": 2, "disagree": 0}, "on_each_pair's_order": {"agree": 1, "disagree": 0}, "mean_difference": 0.045, "mean_absolute_difference_as_percent_of_the_mean_size": 3.5, "mean_absolute_difference_in_changes_between_members_as_percent_of_their_mean_size": 8.7}}}]}